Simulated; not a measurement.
{"series": "Adsorption of SiH4 on NHx-ended nitrides", "what_changes": "the nitride", "about": "These values are gathered from the members' own records, and the series may have further members that aren't given here. A pair of members is compared in the methods that have both. The methods disagree on it if two put it in opposite orders, each by more than any stated margin, and it's otherwise too close to tell if one is within that margin. Signs are counted likewise. A percentage is null where the mean size is within the margin. Agreement between methods doesn't show that they're right.", "quantities": [{"quantity": "adsorption energy, in eV", "methods_and_checks": ["Plane-wave PAW DFT, with one adsorbate in a periodic slab's cell. A learned potential proposed the poses, r²SCAN+rVV10 relaxed the best, and the other functionals took its lowest structure, which they relaxed again on metals and left as it was elsewhere, so another form may be lower in them. Each value is for the lowest structure found in which the adsorbate stays whole, counted from the clean slab and the free adsorbate, and is negative for binding. A member that reacted in every start, or in effect in its lowest structure, is missing. Reactions weren't searched for and no barrier was calculated, so a member with no remark on a lower product may be only metastable too. Members can also differ in their cell, as each one's coverage shows, and unlike surfaces in their slab's thickness and in how fully they're ended."], "members": [{"member": "AlN(0001), with NH₂ on three in four of the top Al atoms and NH₃ on the rest", "note": "1.0 per nm²; no bond to the surface; its class is unchecked against measurements", "r²SCAN+rVV10": -0.23, "rev-vdW-DF2": -0.2, "RPBE-D3": -0.23, "HSE06-D3": -0.27, "ωB97M-V": -0.26}, {"member": "β-Si₃N₄(0001) with 6.0 NH₂ and 6.0 NH per nm²", "note": "0.7 per nm²; no bond to the surface; its class is unchecked against measurements", "r²SCAN+rVV10": -0.23, "rev-vdW-DF2": -0.18, "RPBE-D3": -0.23, "HSE06-D3": -0.29, "ωB97M-V": -0.27}, {"member": "TiN(111), with a full layer of NH in the places of the next N", "note": "1.1 per nm²; no bond to the surface; its class is unchecked against measurements", "r²SCAN+rVV10": -0.21, "rev-vdW-DF2": -0.2, "vdW-DF2": -0.21}, {"member": "GaN(0001), with NH₂ on three in four of the top Ga atoms and NH₃ on the rest", "note": "1.0 per nm²; no bond to the surface; its class is unchecked against measurements", "r²SCAN+rVV10": -0.23, "rev-vdW-DF2": -0.19, "RPBE-D3": -0.21, "HSE06-D3": -0.26, "ωB97M-V": -0.25}, {"member": "θ-TaN(0001), with a full layer of NH in the places of the next N", "note": "1.1 per nm²; no bond to the surface; its class is unchecked against measurements", "r²SCAN+rVV10": -0.22, "rev-vdW-DF2": -0.2, "vdW-DF2": -0.22}], "agreement": {"margin": 0.05, "all methods": {"on_each_member's_sign": {"agree": 5, "disagree": 0}, "on_each_pair's_order": {"agree": 0, "disagree": 0, "too_close_to_tell": 10}}, "rev-vdW-DF2 against r²SCAN+rVV10": {"on_each_member's_sign": {"agree": 5, "disagree": 0}, "on_each_pair's_order": {"agree": 0, "disagree": 0, "too_close_to_tell": 10}, "mean_difference": 0.03, "mean_absolute_difference_as_percent_of_the_mean_size": 13.4, "mean_absolute_difference_in_changes_between_members_as_percent_of_their_mean_size": null}, "RPBE-D3 against r²SCAN+rVV10": {"on_each_member's_sign": {"agree": 3, "disagree": 0}, "on_each_pair's_order": {"agree": 0, "disagree": 0, "too_close_to_tell": 3}, "mean_difference": 0.00667, "mean_absolute_difference_as_percent_of_the_mean_size": 2.9, "mean_absolute_difference_in_changes_between_members_as_percent_of_their_mean_size": null}, "HSE06-D3 against r²SCAN+rVV10": {"on_each_member's_sign": {"agree": 3, "disagree": 0}, "on_each_pair's_order": {"agree": 0, "disagree": 0, "too_close_to_tell": 3}, "mean_difference": -0.0433, "mean_absolute_difference_as_percent_of_the_mean_size": 18.8, "mean_absolute_difference_in_changes_between_members_as_percent_of_their_mean_size": null}, "ωB97M-V against r²SCAN+rVV10": {"on_each_member's_sign": {"agree": 3, "disagree": 0}, "on_each_pair's_order": {"agree": 0, "disagree": 0, "too_close_to_tell": 3}, "mean_difference": -0.03, "mean_absolute_difference_as_percent_of_the_mean_size": 13.0, "mean_absolute_difference_in_changes_between_members_as_percent_of_their_mean_size": null}, "vdW-DF2 against r²SCAN+rVV10": {"on_each_member's_sign": {"agree": 2, "disagree": 0}, "on_each_pair's_order": {"agree": 0, "disagree": 0, "too_close_to_tell": 1}, "mean_difference": 0.0, "mean_absolute_difference_as_percent_of_the_mean_size": 0.0, "mean_absolute_difference_in_changes_between_members_as_percent_of_their_mean_size": null}}}]}